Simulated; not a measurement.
{"material": "P4₂/mnm NiF₂(100) on I4₁/amd TiO₂(101)", "family": "junctions of semiconductors and insulators", "design": {"substrate": "TiO2 I4_1/amd", "film": "NiF2", "fit": 1}, "method": "One abrupt interface between two stoichiometric slabs in vacuum, at 0 K, with the film strained to the substrate. Indices are on the axes of each space group's standard setting. Each crystal was relaxed beforehand in r²SCAN+rVV10 in VASP. The learned potential PET-MAD ranked its faces and endings, and with D3 chose the arrangement, and but for magnetic metals and some other magnets set the film's thinning and inner displacements and each slab's far face, which DFT holds as they are. r²SCAN+rVV10 in our DFT code (PAW, 480 eV, dipole correction) relaxed up to 6 Å on each side of the interface, and the same atoms of each slab alone, for up to three pairs of endings. The values are those of the pair with the highest work of separation less the cost of its two cuts, which is the potential's less what the bare slabs gain in DFT. Band edges are those of the unstrained bulk crystals in HSE06, plus any spin–orbit shift from r²SCAN in VASP, lined up by the atoms' potentials in each slab's middle, and followed to the interface along any field there.", "check_against_measurements": {"summary": "The valence offsets were compared with published measurements on 103 pairs, whatever face was measured, and the conduction offsets on 40, many of them derived from measured gaps. They were 0.91 and 0.93 eV off (root mean square). Half of the valence offsets were within 0.38 eV, but 19 missed by over 1 eV, and the worst by 3.9 eV. Sorted afterwards, those with a face that is said to be made neutral by a partly filled plane, or with a warning of a field, did no better than predicting no change, and those with a gap of over 6 eV were about 1.2 eV off. The work and the dipole are unchecked. About a fifth of the library was added after this comparison: most of its magnets, ordered alloys and semimetals, every crystal of over 24 atoms, and those with Pr, Nd or a noble gas.", "properties": {"valence offset": {"bar": "missed, with a mean error in a change of 0.92 eV, against a bar of 0.35 and 1.76 for predicting no change", "least_change_taken_as_resolved": "0.95 eV"}, "conduction offset": {"bar": "missed, with a mean error in a change of 0.70 eV, against a bar of 0.35 and 1.42 for predicting no change", "least_change_taken_as_resolved": "0.95 eV"}}}, "known_limit": "Our DFT code often warns that a k-mesh, which is shifted off Γ, lacks the crystal's symmetry. For 107 bulk crystals with that warning, the HSE06 gaps were within 0.1 eV of VASP's. Its effect on the slabs is untested.", "warnings": ["HSE06 can miss a magnet's gap by over 1 eV. It makes those of iron(III)'s and chromium(III)'s oxides too wide, and those of manganese(II)'s compounds too narrow.", "Nothing tests how far the two crystals would react in time, or whether this interface could be grown. Other faces, endings or oxygen contents can give very different values."], "caution": "Some of these results are doubtful; see the notes after them.", "substrate": {"formula": "TiO2", "space_group": "I4_1/amd", "lattice_lengths_A": [3.785, 3.785, 9.516], "face": "(101)", "cells_in_the_ending": 1, "outer_planes_before_relaxing": "O, TiO at 0.8 Å, TiO at 1.5 Å, O at 2.3 Å", "on_the_relaxed_bare_face": "each element's outermost atom lies at a depth of 0.0 Å for O and 0.8 Å for Ti", "hse06_gap_eV": 3.59, "r2scan_rvv10_gap_without_spin_orbit_coupling_eV": 2.48, "spin_orbit_coupling_included": false, "bare_ionisation_energy_eV": 8.53, "bare_electron_affinity_eV": 4.94}, "film": {"formula": "NiF2", "space_group": "P4_2/mnm", "lattice_lengths_A": [4.618, 4.618, 3.058], "face": "(100)", "cells_in_the_ending": 1, "outer_planes_before_relaxing": "F, Ni at 0.9 Å, F at 1.8 Å, F at 2.3 Å", "on_the_relaxed_bare_face": "each element's outermost atom lies at a depth of 0.0 Å for F and 0.9 Å for Ni", "space_group_note": "The group is that without the spins. The cell was relaxed in a magnetic order of lower symmetry.", "note": "The lattice lengths are the unstrained crystal's, and the bare levels the strained film's.", "hse06_gap_eV": 5.99, "r2scan_rvv10_gap_without_spin_orbit_coupling_eV": 3.04, "spin_orbit_coupling_included": false, "bare_ionisation_energy_eV": 9.31, "bare_electron_affinity_eV": 3.32}, "fit": "4 cells of NiF₂(100) on 3 of TiO₂(101), with [01-1] along [1-1-1], in 58.2 Å² and 204 atoms; the film is strained by +4.9% and −1.8% in the plane and −0.9% along its normal", "values": {"valence_offset_eV": -0.33, "conduction_offset_eV": 2.06, "work_of_separation_J_per_m2": 0.85, "shortest_distance_across_A": 1.91, "interface_dipole_eV": 0.44, "alignment": "straddling (type I), with the lower conduction edge in TiO₂ and the higher valence edge in TiO₂"}, "standard_errors": {}, "definitions": {"valence_offset_eV": "The film's valence edge less the substrate's.", "conduction_offset_eV": "The film's conduction edge less the substrate's.", "work_of_separation_J_per_m2": "The energy to part the interface into two relaxed slabs, with the film still strained.", "shortest_distance_across_A": "The shortest distance between an atom of the substrate and one of the film.", "interface_dipole_eV": "How far joining raises the film's levels against the substrate's, from where a common vacuum level puts them."}, "search": ["the learned potential PET-MAD, with D3's dispersion, relaxed 32 placings, and has a work of separation of 0.80 J/m² for this one", "TiO₂ ends, before relaxing and in one cell of its face, in O, TiO at 0.8 Å, TiO at 1.5 Å, O at 2.3 Å", "NiF₂ ends, before relaxing and in one cell of its face, in F, Ni at 0.9 Å, F at 1.8 Å, F at 2.3 Å", "the potential has no spin, and was given Mg in place of Ni"], "other_endings": [], "bonding": "shortest distance across 1.91 Å (F–Ti, the film's atom first); contacts within 1.17 times their covalent radii and 0.7 Å of both atoms' shortest: F–Ti 5.2 per nm² at 1.91–2.15 Å, Ni–O 3.4 per nm² at 2.03–2.05 Å", "magnetism": ["bulk NiF₂ is antiferromagnetic, with 1.7 µB on Ni, which came lowest from 7 collinear starts in VASP's r²SCAN before it was relaxed, by 14 meV for each magnetic atom; longer and non-collinear orders weren't tried, and the real crystal's may differ", "in our DFT code's spheres, which differ from VASP's, its magnetic atoms nearest the interface have 1.7 µB on Ni, against 1.7 µB on Ni at the bare face; inside the slab they have 1.7 µB on Ni", "NiF₂'s cells are counted as magnetic ones, and its slab's moments needn't cancel", "with spins started as in the bulk, the joined cell has 0.0 µB, and its parts 0.0"], "moments_of_the_structures_atoms_bohr_magnetons": [0.0, -0.0, 0.0, -0.0, -0.0, 0.0, 0.0, -0.0, 0.0, 0.0, -0.0, 0.0, 0.0, -0.0, 0.0, -0.0, 0.0, 0.0, 0.0, -0.0, 0.0, -0.0, 0.0, -0.0, 0.0, -0.0, 0.0, 0.0, 0.0, 0.0, 0.0, 0.01, 0.0, 0.0, 0.0, 0.03, 0.0, -0.0, 0.0, -0.0, -0.0, 0.0, 0.0, -0.0, 0.0, 0.0, -0.0, 0.0, 0.0, -0.0, 0.0, 0.0, -0.0, 0.0, 0.0, -0.0, -0.0, -0.0, 0.0, 0.0, 0.0, -0.0, 0.0, 0.0, 0.0, 0.0, 0.0, 0.0, -0.0, -0.0, 0.0, 0.03, 0.0, -0.0, 0.0, 0.0, -0.0, 0.0, 0.0, 0.0, 0.0, 0.0, -0.0, 0.0, 0.0, -0.0, 0.0, 0.0, 0.0, 0.0, 0.0, -0.0, -0.0, -0.0, 0.0, -0.0, 0.0, -0.0, 0.0, 0.0, 0.0, 0.0, 0.0, 0.01, -0.0, 0.01, 0.0, 0.04, -0.09, -1.68, -0.02, 0.02, 1.7, 0.03, -0.03, -1.7, -0.03, 0.03, 1.7, 0.03, -0.03, -1.7, -0.03, 0.03, 1.7, 0.03, -0.03, -1.71, -0.04, 0.04, 1.69, 0.03, -0.09, -1.68, -0.02, 0.02, 1.7, 0.03, -0.03, -1.7, -0.03, 0.03, 1.7, 0.03, -0.03, -1.7, -0.03, 0.03, 1.7, 0.03, -0.03, -1.69, -0.03, 0.03, 1.68, 0.07, -0.09, -1.68, -0.02, 0.02, 1.7, 0.03, -0.03, -1.7, -0.03, 0.03, 1.7, 0.03, -0.03, -1.7, -0.03, 0.03, 1.7, 0.03, -0.03, -1.69, -0.04, 0.04, 1.66, 0.11, -0.09, -1.68, -0.02, 0.02, 1.7, 0.03, -0.03, -1.7, -0.03, 0.03, 1.7, 0.03, -0.03, -1.7, -0.03, 0.03, 1.7, 0.03, -0.03, -1.7, -0.01, 0.04, 1.69, 0.07], "structure": {"cell_A": [[1.893, 5.121, 0.0], [-9.463, 5.121, 0.0], [0.0, 0.0, 51.84]], "symbols": "O Ti O O Ti O O Ti O O Ti O O Ti O O Ti O O Ti O O Ti O O Ti O O Ti O O Ti O O Ti O O Ti O O Ti O O Ti O O Ti O O Ti O O Ti O O Ti O O Ti O O Ti O O Ti O O Ti O O Ti O O Ti O O Ti O O Ti O O Ti O O Ti O O Ti O O Ti O O Ti O O Ti O O Ti O O Ti O O Ti O F Ni F F Ni F F Ni F F Ni F F Ni F F Ni F F Ni F F Ni F F Ni F F Ni F F Ni F F Ni F F Ni F F Ni F F Ni F F Ni F F Ni F F Ni F F Ni F F Ni F F Ni F F Ni F F Ni F F Ni F F Ni F F Ni F F Ni F F Ni F F Ni F F Ni F F Ni F F Ni F", "substrate_atoms": 108, "positions_from_the_learned_potential_A": [[-5.68, 6.07, 6.55], [-5.68, 7.68, 7.4], [-3.79, 8.18, 7.18], [-7.57, 4.52, 7.95], [-5.69, 4.89, 7.97], [-5.68, 6.75, 8.91], [-5.68, 4.5, 10.01], [-5.67, 6.26, 10.8], [-3.79, 6.66, 10.93], [-5.68, 8.14, 11.49], [-5.68, 3.39, 11.63], [-5.68, 5.23, 12.36], [-3.79, 8.17, 13.54], [-5.68, 4.9, 14.27], [-3.79, 5.26, 14.42], [-5.68, 6.74, 15.0], [-3.79, 7.11, 15.15], [-5.68, 3.83, 15.88], [-3.79, 6.77, 17.05], [-5.68, 3.5, 17.79], [-5.68, 8.99, 17.93], [-5.68, 5.34, 18.52], [-3.79, 5.71, 18.67], [-3.79, 7.55, 19.4], [-3.79, 5.38, 20.57], [-3.79, 7.22, 21.3], [-5.67, 7.59, 21.42], [-5.67, 3.93, 22.05], [-7.57, 4.32, 22.14], [-3.76, 6.1, 22.91], [-5.73, 9.1, 24.02], [-3.82, 5.74, 24.9], [-5.65, 6.15, 24.85], [-3.8, 7.65, 25.35], [-5.63, 8.14, 25.6], [-7.42, 4.72, 26.41], [-0.0, 0.95, 6.55], [-0.0, 2.56, 7.4], [-7.57, 8.18, 7.18], [-0.0, 4.52, 7.95], [-7.58, 10.01, 7.97], [-0.0, 1.63, 8.91], [-7.57, 9.62, 10.01], [0.0, 1.14, 10.8], [-7.57, 6.66, 10.93], [-0.0, 3.02, 11.49], [-7.57, 8.51, 11.63], [-0.0, 0.11, 12.36], [-7.57, 8.17, 13.54], [-7.57, 10.02, 14.27], [-7.57, 5.26, 14.42], [-0.0, 1.62, 15.0], [-7.57, 7.11, 15.15], [-7.57, 8.95, 15.88], [-7.57, 6.77, 17.05], [-7.57, 8.62, 17.79], [0.0, 3.86, 17.93], [-0.0, 0.22, 18.52], [-7.57, 5.71, 18.67], [-7.57, 7.55, 19.4], [-7.57, 5.38, 20.57], [-7.57, 7.22, 21.3], [-0.0, 2.45, 21.44], [-7.58, 9.06, 22.02], [-0.0, 4.34, 22.15], [-7.54, 6.14, 22.88], [-0.13, 3.89, 24.06], [-7.5, 5.8, 24.82], [0.01, 1.03, 24.9], [-7.53, 7.64, 25.46], [0.03, 2.87, 25.56], [0.3, 4.56, 26.39], [-1.9, 6.07, 6.55], [-3.79, 2.56, 7.4], [-1.89, 3.06, 7.18], [-3.79, 4.52, 7.95], [-1.9, 4.89, 7.97], [-1.89, 6.75, 8.91], [-1.89, 4.5, 10.01], [-1.89, 6.26, 10.8], [-1.89, 1.54, 10.93], [-3.79, 3.02, 11.49], [-1.89, 3.39, 11.63], [-1.89, 5.23, 12.36], [-1.89, 3.05, 13.54], [-1.89, 4.9, 14.27], [0.0, 5.26, 14.42], [-1.89, 6.74, 15.0], [-1.89, 1.99, 15.15], [-1.89, 3.83, 15.88], [-1.89, 1.65, 17.05], [-1.89, 3.5, 17.79], [-3.79, 3.86, 17.93], [-1.89, 5.34, 18.52], [0.0, 5.71, 18.67], [-1.89, 2.43, 19.4], [0.0, 5.38, 20.57], [-1.89, 2.1, 21.3], [-3.79, 2.45, 21.43], [-1.89, 3.94, 21.96], [-3.77, 4.33, 22.14], [-0.01, 6.11, 22.94], [-3.64, 3.9, 24.06], [0.02, 5.72, 24.95], [-1.89, 6.07, 25.08], [-1.89, 2.42, 25.8], [-3.78, 2.9, 25.57], [-4.05, 4.55, 26.45], [-5.78, 7.43, 45.29], [-6.26, 9.05, 44.36], [-4.43, 8.37, 43.51], [-7.32, 8.34, 42.91], [-5.25, 3.97, 42.04], [-6.94, 4.73, 41.18], [-5.99, 7.29, 40.65], [-6.19, 9.09, 39.78], [-4.51, 8.32, 38.89], [-7.35, 8.32, 38.39], [-5.25, 3.97, 37.49], [-6.93, 4.73, 36.6], [-5.98, 7.29, 36.1], [-6.19, 9.09, 35.21], [-4.51, 8.32, 34.31], [-7.35, 8.32, 33.81], [-5.25, 3.97, 32.92], [-6.93, 4.73, 31.99], [-6.03, 7.3, 31.45], [-6.16, 9.09, 30.54], [-4.46, 8.28, 29.59], [-7.41, 8.42, 29.13], [-7.25, 6.59, 28.26], [-5.74, 7.3, 27.33], [1.79, 4.87, 45.29], [-0.58, 1.37, 44.36], [-8.21, 5.81, 43.51], [0.25, 5.78, 42.91], [-7.14, 6.53, 42.04], [0.63, 2.17, 41.18], [1.58, 4.73, 40.65], [-0.52, 1.41, 39.78], [-8.3, 5.76, 38.89], [0.22, 5.76, 38.39], [-7.14, 6.53, 37.49], [0.64, 2.17, 36.6], [1.59, 4.73, 36.1], [-0.52, 1.41, 35.21], [-8.3, 5.76, 34.31], [0.22, 5.76, 33.81], [-7.14, 6.53, 32.92], [0.66, 2.15, 32.08], [1.61, 4.72, 31.51], [-0.46, 1.4, 30.68], [-8.25, 5.77, 29.7], [0.35, 5.85, 29.2], [0.26, 4.01, 28.39], [0.42, 2.19, 27.54], [-2.0, 2.31, 45.29], [-2.47, 3.93, 44.36], [-0.64, 3.25, 43.51], [-3.54, 3.22, 42.91], [0.43, 3.97, 42.04], [-1.26, 4.73, 41.18], [-2.2, 2.17, 40.65], [-2.41, 3.97, 39.78], [-0.72, 3.2, 38.89], [-3.56, 3.2, 38.39], [0.43, 3.97, 37.49], [-1.25, 4.73, 36.6], [-2.2, 2.17, 36.1], [-2.41, 3.97, 35.21], [-0.72, 3.2, 34.31], [-3.56, 3.2, 33.81], [0.43, 3.97, 32.92], [-1.25, 4.73, 32.09], [-2.19, 2.13, 31.54], [-2.37, 3.98, 30.71], [-0.6, 3.23, 29.97], [-3.48, 3.17, 29.39], [-1.43, 6.41, 28.68], [-1.56, 4.62, 28.08], [-3.89, 4.87, 45.29], [-4.36, 6.49, 44.36], [-2.54, 5.81, 43.51], [-5.43, 5.78, 42.91], [-1.46, 6.53, 42.04], [-3.16, 7.29, 41.18], [-4.09, 4.73, 40.65], [-4.3, 6.53, 39.78], [-2.62, 5.76, 38.89], [-5.46, 5.76, 38.39], [-1.46, 6.53, 37.49], [-3.15, 7.29, 36.6], [-4.09, 4.73, 36.1], [-4.3, 6.53, 35.21], [-2.62, 5.76, 34.31], [-5.46, 5.76, 33.81], [-1.46, 6.53, 32.92], [-3.21, 7.3, 32.06], [-4.13, 4.72, 31.54], [-4.38, 6.52, 30.63], [-2.67, 5.83, 29.98], [-5.51, 5.62, 29.16], [-4.93, 3.97, 28.29], [-2.54, 7.33, 27.44]], "relaxed_positions_A": [[-5.68, 6.07, 6.55], [-5.68, 7.68, 7.4], [-3.79, 8.18, 7.18], [-7.57, 4.52, 7.95], [-5.69, 4.89, 7.97], [-5.68, 6.75, 8.91], [-5.68, 4.5, 10.01], [-5.67, 6.26, 10.8], [-3.79, 6.66, 10.93], [-5.68, 8.14, 11.49], [-5.68, 3.39, 11.63], [-5.68, 5.23, 12.36], [-3.79, 8.17, 13.54], [-5.68, 4.9, 14.27], [-3.79, 5.26, 14.42], [-5.68, 6.74, 15.0], [-3.79, 7.11, 15.15], [-5.68, 3.83, 15.88], [-3.79, 6.77, 17.05], [-5.68, 3.5, 17.79], [-5.68, 8.99, 17.93], [-5.68, 5.34, 18.52], [-3.79, 5.71, 18.67], [-3.79, 7.55, 19.4], [-3.79, 5.38, 20.57], [-3.79, 7.22, 21.3], [-5.67, 7.59, 21.43], [-5.67, 3.92, 22.07], [-7.57, 4.32, 22.15], [-3.76, 6.09, 22.92], [-5.75, 9.11, 24.03], [-3.82, 5.76, 24.89], [-5.65, 6.14, 24.86], [-3.81, 7.67, 25.31], [-5.63, 8.17, 25.62], [-7.39, 4.74, 26.44], [-0.0, 0.95, 6.55], [-0.0, 2.56, 7.4], [-7.57, 8.18, 7.18], [-0.0, 4.52, 7.95], [-7.58, 10.01, 7.97], [-0.0, 1.63, 8.91], [-7.57, 9.62, 10.01], [0.0, 1.14, 10.8], [-7.57, 6.66, 10.93], [0.0, 3.02, 11.49], [-7.57, 8.51, 11.63], [0.0, 0.11, 12.36], [-7.57, 8.17, 13.54], [-7.57, 10.02, 14.27], [-7.57, 5.26, 14.42], [0.0, 1.62, 15.0], [-7.57, 7.11, 15.15], [-7.57, 8.95, 15.88], [-7.57, 6.77, 17.05], [-7.57, 8.62, 17.79], [0.0, 3.86, 17.93], [0.0, 0.22, 18.52], [-7.57, 5.71, 18.67], [-7.57, 7.55, 19.4], [-7.57, 5.38, 20.57], [-7.57, 7.22, 21.3], [-0.0, 2.45, 21.45], [-7.58, 9.06, 22.03], [-0.01, 4.34, 22.16], [-7.53, 6.15, 22.88], [-0.14, 3.9, 24.08], [-7.5, 5.83, 24.82], [0.02, 1.06, 24.89], [-7.52, 7.65, 25.46], [0.03, 2.88, 25.58], [0.35, 4.57, 26.4], [-1.9, 6.07, 6.55], [-3.79, 2.56, 7.4], [-1.89, 3.06, 7.18], [-3.79, 4.52, 7.95], [-1.9, 4.89, 7.97], [-1.89, 6.75, 8.91], [-1.89, 4.5, 10.01], [-1.89, 6.26, 10.8], [-1.89, 1.54, 10.93], [-3.79, 3.02, 11.49], [-1.89, 3.39, 11.63], [-1.89, 5.23, 12.36], [-1.89, 3.05, 13.54], [-1.89, 4.9, 14.27], [0.0, 5.26, 14.42], [-1.89, 6.74, 15.0], [-1.89, 1.99, 15.15], [-1.89, 3.83, 15.88], [-1.89, 1.65, 17.05], [-1.89, 3.5, 17.79], [-3.79, 3.86, 17.93], [-1.89, 5.34, 18.52], [0.0, 5.71, 18.67], [-1.89, 2.43, 19.4], [0.0, 5.38, 20.57], [-1.89, 2.1, 21.3], [-3.79, 2.45, 21.44], [-1.89, 3.94, 21.97], [-3.77, 4.33, 22.14], [-0.01, 6.11, 22.95], [-3.62, 3.9, 24.07], [0.03, 5.73, 24.95], [-1.89, 6.08, 25.1], [-1.89, 2.42, 25.84], [-3.78, 2.91, 25.58], [-4.05, 4.54, 26.48], [-5.78, 7.44, 45.29], [-6.26, 9.06, 44.35], [-4.43, 8.38, 43.5], [-7.32, 8.35, 42.9], [-5.25, 3.98, 42.04], [-6.94, 4.73, 41.17], [-5.99, 7.3, 40.65], [-6.19, 9.1, 39.78], [-4.51, 8.33, 38.88], [-7.35, 8.33, 38.38], [-5.25, 3.97, 37.49], [-6.93, 4.74, 36.59], [-5.98, 7.3, 36.1], [-6.19, 9.1, 35.2], [-4.51, 8.33, 34.31], [-7.35, 8.33, 33.81], [-5.25, 3.97, 32.91], [-6.93, 4.73, 31.99], [-6.01, 7.3, 31.44], [-6.17, 9.08, 30.54], [-4.46, 8.32, 29.6], [-7.4, 8.36, 29.14], [-7.23, 6.53, 28.26], [-5.74, 7.31, 27.32], [1.79, 4.88, 45.29], [-0.58, 1.38, 44.35], [-8.21, 5.82, 43.5], [0.25, 5.79, 42.9], [-7.14, 6.54, 42.04], [0.63, 2.17, 41.17], [1.58, 4.74, 40.65], [-0.52, 1.41, 39.78], [-8.29, 5.77, 38.88], [0.22, 5.77, 38.38], [-7.14, 6.53, 37.49], [0.64, 2.18, 36.59], [1.59, 4.74, 36.1], [-0.52, 1.41, 35.2], [-8.29, 5.77, 34.31], [0.22, 5.77, 33.81], [-7.14, 6.53, 32.91], [0.66, 2.15, 32.08], [1.63, 4.7, 31.5], [-0.46, 1.4, 30.68], [-8.3, 5.74, 29.68], [0.33, 5.81, 29.23], [0.26, 4.0, 28.35], [0.41, 2.15, 27.53], [-2.0, 2.31, 45.29], [-2.47, 3.94, 44.35], [-0.64, 3.26, 43.5], [-3.54, 3.23, 42.9], [0.43, 3.98, 42.04], [-1.26, 4.73, 41.17], [-2.2, 2.18, 40.65], [-2.41, 3.97, 39.78], [-0.72, 3.21, 38.88], [-3.56, 3.21, 38.38], [0.43, 3.97, 37.49], [-1.25, 4.74, 36.59], [-2.2, 2.18, 36.1], [-2.41, 3.97, 35.2], [-0.72, 3.21, 34.31], [-3.56, 3.21, 33.81], [0.43, 3.97, 32.91], [-1.25, 4.73, 32.09], [-2.18, 2.15, 31.53], [-2.38, 3.99, 30.7], [-0.61, 3.25, 29.96], [-3.48, 3.23, 29.3], [-1.39, 6.46, 28.58], [-1.56, 4.64, 27.99], [-3.89, 4.88, 45.29], [-4.36, 6.5, 44.35], [-2.54, 5.82, 43.5], [-5.43, 5.79, 42.9], [-1.46, 6.54, 42.04], [-3.16, 7.29, 41.17], [-4.09, 4.74, 40.65], [-4.3, 6.54, 39.78], [-2.62, 5.77, 38.88], [-5.46, 5.77, 38.38], [-1.46, 6.53, 37.49], [-3.15, 7.3, 36.59], [-4.09, 4.74, 36.1], [-4.3, 6.54, 35.2], [-2.62, 5.77, 34.31], [-5.46, 5.77, 33.81], [-1.46, 6.53, 32.91], [-3.18, 7.3, 32.04], [-4.11, 4.74, 31.52], [-4.36, 6.54, 30.6], [-2.63, 5.85, 29.93], [-5.53, 5.64, 29.15], [-5.01, 3.99, 28.21], [-2.69, 7.3, 27.44]], "largest_force_eV_per_A": 0.06}, "notes_on_the_results": {"warnings": ["The joined cell has rearranged, moving an atom of F in NiF₂ by 2.8 Å, and another search could end elsewhere.", "The crystals have begun to react or mix, and the values include that. These atoms have lost at least half of their shortest bonds to their own crystal, and are bonded to the other: 1 F of NiF₂ (from Ni to Ti)."]}, "run_times": ["structure search with the learned potential PET-MAD and D3 (204 atoms): 722 s on 16 vCPUs (AMD EPYC).", "r²SCAN+rVV10 potentials and edges of a bulk crystal in our DFT code, 2 runs (6 atoms): 6 to 7 s each on 16 vCPUs (AMD EPYC, Intel Xeon).", "HSE06 band edges of a bulk crystal in our DFT code, 2 runs (6 atoms): 8 to 16 s each on 16 vCPUs (AMD EPYC, Intel Xeon).", "r²SCAN+rVV10 relaxation of a slab in our DFT code, 3 runs (96 to 204 atoms): 82 to 2,297 s each on 16 vCPUs (AMD EPYC).", "r²SCAN+rVV10 single point of a slab in our DFT code, 3 runs (96 to 204 atoms): 48 to 359 s each on 16 vCPUs (AMD EPYC)."]}